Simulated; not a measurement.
{"series": "Adsorption of HfCl4 on monoclinic HfO₂(001)", "what_changes": "how the surface is ended", "about": "These values are gathered from the members' own records, and the series may have further members that aren't given here. A pair of members is compared in the methods that have both. The methods disagree on it if two put it in opposite orders, each by more than any stated margin, and it's otherwise too close to tell if one is within that margin. Signs are counted likewise. A percentage is null where the mean size is within the margin. Agreement between methods doesn't show that they're right.", "quantities": [{"quantity": "adsorption energy, in eV", "methods_and_checks": ["Plane-wave PAW DFT, with one adsorbate in a periodic slab's cell. A learned potential proposed the poses, r²SCAN+rVV10 relaxed the best, and the other functionals took its lowest structure, which they relaxed again on metals and left as it was elsewhere, so another form may be lower in them. Each value is for the lowest structure found in which the adsorbate stays whole, counted from the clean slab and the free adsorbate, and is negative for binding. A member that reacted in every start, or in effect in its lowest structure, is missing. Reactions weren't searched for and no barrier was calculated, so a member with no remark on a lower product may be only metastable too. Members can also differ in their cell, as each one's coverage shows, and unlike surfaces in their slab's thickness and in how fully they're ended."], "members": [{"member": "bare monoclinic HfO₂(001)", "note": "0.9 per nm²; Hf bonded to the surface's O at 1.98 Å, with 1 Hf–Cl bond much stretched, with 2 Hf–O bonds of the slab opened; counted from a metastable form of the clean slab; its class is unchecked against measurements; its own record has a doubt", "r²SCAN+rVV10": -4.39, "rev-vdW-DF2": -3.63, "RPBE-D3": -3.02, "HSE06-D3": -4.66, "ωB97M-V": -4.61}, {"member": "fluorinated monoclinic HfO₂(001), with 7.6 bridging F per nm²", "note": "0.9 per nm²; Hf bonded to the surface's O at 2.06 Å; counted from a metastable form of the clean slab; its class is unchecked against measurements", "r²SCAN+rVV10": -2.53, "rev-vdW-DF2": -2.06, "RPBE-D3": -1.71, "HSE06-D3": -2.67, "ωB97M-V": -2.69}, {"member": "aminated monoclinic HfO₂(001), with 3.8 bridging NH₂ and 3.8 bridging OH per nm²", "note": "0.9 per nm²; Hf bonded to the surface's O at 2.05 Å, hydrogen-bonded; counted from a metastable form of the clean slab; its class is unchecked against measurements", "r²SCAN+rVV10": -2.4, "rev-vdW-DF2": -1.94, "RPBE-D3": -1.81, "HSE06-D3": -2.65, "ωB97M-V": -2.6}, {"member": "hydroxylated monoclinic HfO₂(001), with 7.6 bridging OH per nm²", "note": "0.9 per nm²; Hf bonded to the surface's O at 2.05 Å, hydrogen-bonded, with 1 Hf–Cl bond much stretched; its class is unchecked against measurements; its own record has a doubt", "r²SCAN+rVV10": -2.85, "rev-vdW-DF2": -2.35, "RPBE-D3": -1.93, "HSE06-D3": -3.06, "ωB97M-V": -3.08}], "agreement": {"margin": 0.05, "all methods": {"on_each_member's_sign": {"agree": 4, "disagree": 0}, "on_each_pair's_order": {"agree": 5, "disagree": 1}}, "rev-vdW-DF2 against r²SCAN+rVV10": {"on_each_member's_sign": {"agree": 4, "disagree": 0}, "on_each_pair's_order": {"agree": 6, "disagree": 0}, "mean_difference": 0.547, "mean_absolute_difference_as_percent_of_the_mean_size": 18.0, "mean_absolute_difference_in_changes_between_members_as_percent_of_their_mean_size": 14.8}, "RPBE-D3 against r²SCAN+rVV10": {"on_each_member's_sign": {"agree": 4, "disagree": 0}, "on_each_pair's_order": {"agree": 5, "disagree": 1}, "mean_difference": 0.925, "mean_absolute_difference_as_percent_of_the_mean_size": 30.4, "mean_absolute_difference_in_changes_between_members_as_percent_of_their_mean_size": 38.8}, "HSE06-D3 against r²SCAN+rVV10": {"on_each_member's_sign": {"agree": 4, "disagree": 0}, "on_each_pair's_order": {"agree": 5, "disagree": 0, "too_close_to_tell": 1}, "mean_difference": -0.218, "mean_absolute_difference_as_percent_of_the_mean_size": 7.1, "mean_absolute_difference_in_changes_between_members_as_percent_of_their_mean_size": 6.8}, "ωB97M-V against r²SCAN+rVV10": {"on_each_member's_sign": {"agree": 4, "disagree": 0}, "on_each_pair's_order": {"agree": 6, "disagree": 0}, "mean_difference": -0.203, "mean_absolute_difference_as_percent_of_the_mean_size": 6.7, "mean_absolute_difference_in_changes_between_members_as_percent_of_their_mean_size": 3.7}}}]}